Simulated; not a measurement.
{"material": "C2/m AlNbO₄(110) on F-43m LuNiSb(110)", "family": "junctions of semiconductors and insulators", "design": {"substrate": "LuNiSb", "film": "AlNbO4", "fit": 1}, "method": "One abrupt interface between two stoichiometric slabs in vacuum, at 0 K, with the film strained to the substrate. Indices are on the axes of each space group's standard setting. Each crystal was relaxed beforehand in r²SCAN+rVV10 in VASP. The learned potential PET-MAD ranked its faces and endings, and with D3 chose the arrangement, and but for magnetic metals and some other magnets set the film's thinning and inner displacements and each slab's far face, which DFT holds as they are. r²SCAN+rVV10 in our DFT code (PAW, 480 eV, dipole correction) relaxed up to 6 Å on each side of the interface, and the same atoms of each slab alone, for up to three pairs of endings. The values are those of the pair with the highest work of separation less the cost of its two cuts, which is the potential's less what the bare slabs gain in DFT. Band edges are those of the unstrained bulk crystals in HSE06, plus any spin–orbit shift from r²SCAN in VASP, lined up by the atoms' potentials in each slab's middle, and followed to the interface along any field there.", "check_against_measurements": {"summary": "The valence offsets were compared with published measurements on 103 pairs, whatever face was measured, and the conduction offsets on 40, many of them derived from measured gaps. They were 0.91 and 0.93 eV off (root mean square). Half of the valence offsets were within 0.38 eV, but 19 missed by over 1 eV, and the worst by 3.9 eV. Sorted afterwards, those with a face that is said to be made neutral by a partly filled plane, or with a warning of a field, did no better than predicting no change, and those with a gap of over 6 eV were about 1.2 eV off. The work and the dipole are unchecked. About a fifth of the library was added after this comparison: most of its magnets, ordered alloys and semimetals, every crystal of over 24 atoms, and those with Pr, Nd or a noble gas.", "properties": {"valence offset": {"bar": "missed, with a mean error in a change of 0.92 eV, against a bar of 0.35 and 1.76 for predicting no change", "least_change_taken_as_resolved": "0.95 eV"}, "conduction offset": {"bar": "missed, with a mean error in a change of 0.70 eV, against a bar of 0.35 and 1.42 for predicting no change", "least_change_taken_as_resolved": "0.95 eV"}}}, "known_limit": "Where our DFT code holds a lanthanide's 4f shell in the core, it uses pslibrary's PAW files with an added f projector. That projector was set by agreement with VASP, so a repeat in VASP isn't wholly independent. Our DFT code often warns that a k-mesh, which is shifted off Γ, lacks the crystal's symmetry. For 107 bulk crystals with that warning, the HSE06 gaps were within 0.1 eV of VASP's. Its effect on the slabs is untested.", "warnings": ["The 4f electrons of Lu are held in the core, as for a trivalent atom, by pslibrary's PAW files with an added f projector that was set by agreement with VASP.", "Nothing tests how far the two crystals would react in time, or whether this interface could be grown. Other faces, endings or oxygen contents can give very different values."], "substrate": {"formula": "LuNiSb", "space_group": "F-43m", "lattice_lengths_A": [6.199, 6.199, 6.199], "face": "(110)", "cells_in_the_ending": 1, "outer_planes_before_relaxing": "LuNiSb, LuNiSb at 2.2 Å", "on_the_relaxed_bare_face": "each element's outermost atom lies at a depth of 0.0 Å for Sb, 0.1 Å for Lu and 0.3 Å for Ni", "hse06_gap_eV": 0.34, "r2scan_rvv10_gap_without_spin_orbit_coupling_eV": 0.32, "spin_orbit_coupling_included": true, "bare_ionisation_energy_eV": 3.82, "bare_electron_affinity_eV": 3.48}, "film": {"formula": "AlNbO4", "space_group": "C2/m", "lattice_lengths_A": [12.107, 3.755, 6.469], "face": "(110)", "cells_in_the_ending": 1, "outer_planes_before_relaxing": "O, AlO at 0.4 Å, NbO₂ at 0.9 Å, NbO₂ at 1.6 Å", "on_the_relaxed_bare_face": "each element's outermost atom lies at a depth of 0.0 Å for O, 0.7 Å for Al and 0.9 Å for Nb", "note": "The lattice lengths are the unstrained crystal's, and the bare levels the strained film's.", "hse06_gap_eV": 5.12, "r2scan_rvv10_gap_without_spin_orbit_coupling_eV": 4.04, "spin_orbit_coupling_included": true, "bare_ionisation_energy_eV": 8.35, "bare_electron_affinity_eV": 3.23}, "fit": "2 cells of AlNbO₄(110) on 3 of LuNiSb(110), with [1-12] along [1-1-2], in 81.5 Å² and 243 atoms; the film is strained by +4.5% and −0.6% in the plane and −1.7% along its normal", "values": {"valence_offset_eV": -4.3, "conduction_offset_eV": 0.47, "work_of_separation_J_per_m2": 1.72, "shortest_distance_across_A": 2.07, "interface_dipole_eV": 0.23, "alignment": "straddling (type I), with the lower conduction edge in LuNiSb and the higher valence edge in LuNiSb"}, "standard_errors": {}, "definitions": {"valence_offset_eV": "The film's valence edge less the substrate's.", "conduction_offset_eV": "The film's conduction edge less the substrate's.", "work_of_separation_J_per_m2": "The energy to part the interface into two relaxed slabs, with the film still strained.", "shortest_distance_across_A": "The shortest distance between an atom of the substrate and one of the film.", "interface_dipole_eV": "How far joining raises the film's levels against the substrate's, from where a common vacuum level puts them."}, "search": ["the learned potential PET-MAD, with D3's dispersion, relaxed 32 placings, and has a work of separation of 1.75 J/m² for this one", "LuNiSb ends, before relaxing and in one cell of its face, in LuNiSb, LuNiSb at 2.2 Å", "AlNbO₄ ends, before relaxing and in one cell of its face, in O, AlO at 0.4 Å, NbO₂ at 0.9 Å, NbO₂ at 1.6 Å"], "other_endings": [], "bonding": "shortest distance across 2.07 Å (O–Lu, the film's atom first); contacts within 1.17 times their covalent radii and 0.7 Å of both atoms' shortest: O–Lu 4.9 per nm² at 2.07–2.29 Å, O–Ni 1.2 per nm² at 2.14 Å, Nb–Ni 2.5 per nm² at 2.47–3.29 Å, Nb–Sb 2.5 per nm² at 2.85–3.16 Å", "structure": {"cell_A": [[4.383, 6.199, 0.0], [-8.766, 6.199, 0.0], [0.0, 0.0, 57.6]], "symbols": "Lu Ni Sb Lu Ni Sb Lu Ni Sb Lu Ni Sb Lu Ni Sb Lu Ni Sb Lu Ni Sb Lu Ni Sb Lu Ni Sb Lu Ni Sb Lu Ni Sb Lu Ni Sb Lu Ni Sb Lu Ni Sb Lu Ni Sb Lu Ni Sb Lu Ni Sb Lu Ni Sb Lu Ni Sb Lu Ni Sb Lu Ni Sb Lu Ni Sb Lu Ni Sb Lu Ni Sb Lu Ni Sb Lu Ni Sb Lu Ni Sb Lu Ni Sb Lu Ni Sb Lu Ni Sb Lu Ni Sb Lu Ni Sb Lu Ni Sb O O Al O Nb O O Nb O Al O O O O Al O Nb O O Nb O Al O O O O Al O Nb O O Nb O Al O O O O Al O Nb O O Nb O Al O O O O Al O Nb O O Nb O Al O O O O Al O Nb O O Nb O Al O O O O Al O Nb O O Nb O Al O O O O Al O Nb O O Nb O Al O O O O Al O Nb O O Nb O Al O O O O Al O Nb O O Nb O Al O O O O Al O Nb O O Nb O Al O O O O Al O Nb O O Nb O Al O O", "substrate_atoms": 99, "positions_from_the_learned_potential_A": [[-4.38, 6.21, 7.0], [-2.19, 10.8, 7.15], [-4.38, 9.32, 6.91], [-2.19, 9.29, 9.18], [-4.38, 7.73, 9.21], [-2.19, 6.21, 9.19], [-4.38, 6.19, 11.39], [-2.19, 10.85, 11.38], [-4.38, 9.29, 11.39], [-2.19, 9.3, 13.57], [-4.38, 7.75, 13.57], [-2.19, 6.2, 13.57], [-4.38, 12.4, 15.77], [-2.19, 10.85, 15.77], [-4.38, 9.3, 15.77], [-2.19, 9.3, 17.96], [-4.38, 7.75, 17.96], [-2.19, 6.2, 17.96], [-4.38, 6.2, 20.15], [-2.19, 10.85, 20.15], [-4.38, 9.3, 20.15], [-2.19, 9.3, 22.34], [-4.38, 7.75, 22.34], [-2.19, 6.2, 22.34], [-4.37, 6.19, 24.55], [-6.57, 4.65, 24.5], [-4.41, 9.29, 24.52], [-2.21, 9.27, 26.64], [-4.41, 7.73, 26.71], [-2.2, 6.23, 26.81], [-4.47, 6.16, 29.14], [-2.23, 10.72, 28.62], [-4.34, 9.25, 28.91], [0.0, 0.01, 7.0], [2.19, 4.6, 7.15], [-0.0, 3.12, 6.91], [-6.57, 9.29, 9.18], [-0.0, 1.53, 9.21], [-6.57, 6.21, 9.19], [-4.38, 12.39, 11.39], [2.19, 4.65, 11.38], [-0.0, 3.09, 11.39], [-6.57, 9.3, 13.57], [0.0, 1.55, 13.57], [-6.57, 6.2, 13.57], [-0.0, 6.2, 15.77], [2.19, 4.65, 15.77], [0.0, 3.1, 15.77], [-6.57, 9.3, 17.96], [0.0, 1.55, 17.96], [-6.57, 6.2, 17.96], [0.0, 0.0, 20.15], [2.19, 4.65, 20.15], [0.0, 3.1, 20.15], [-6.57, 9.3, 22.34], [-0.0, 1.55, 22.34], [-6.57, 6.2, 22.34], [-4.38, 12.39, 24.53], [2.19, 4.65, 24.54], [0.01, 3.09, 24.51], [2.18, 3.13, 26.77], [0.01, 1.53, 26.66], [-6.56, 6.23, 26.73], [-4.38, 12.38, 28.94], [2.28, 4.44, 29.28], [-0.04, 3.07, 28.85], [0.0, 6.21, 7.0], [-2.19, 4.6, 7.15], [-4.38, 3.12, 6.91], [-2.19, 3.09, 9.18], [-0.0, 7.73, 9.21], [2.19, 6.21, 9.19], [-0.0, 6.19, 11.39], [-2.19, 4.65, 11.38], [-0.0, 9.29, 11.39], [-2.19, 3.1, 13.57], [-0.0, 7.75, 13.57], [2.19, 6.2, 13.57], [-4.38, 6.2, 15.77], [-2.19, 4.65, 15.77], [-0.0, 9.3, 15.77], [-2.19, 3.1, 17.96], [-0.0, 7.75, 17.96], [2.19, 6.2, 17.96], [0.0, 6.2, 20.15], [-2.19, 4.65, 20.15], [-0.0, 9.3, 20.15], [-2.19, 3.1, 22.34], [0.0, 7.75, 22.34], [2.19, 6.2, 22.34], [-0.01, 6.19, 24.55], [-2.19, 4.66, 24.53], [0.01, 9.29, 24.52], [-2.16, 3.12, 26.7], [0.02, 7.71, 26.71], [2.2, 6.21, 26.74], [0.12, 6.24, 29.1], [-2.22, 4.61, 28.82], [-4.38, 3.15, 28.8], [-4.39, 10.81, 50.69], [1.79, 5.65, 50.29], [3.64, 6.2, 50.03], [-1.2, 6.93, 50.24], [0.57, 7.17, 49.8], [-1.64, 1.68, 49.94], [-6.09, 9.05, 49.4], [-1.73, 3.53, 49.29], [0.05, 3.87, 49.06], [1.78, 4.35, 48.84], [3.51, 5.27, 48.47], [0.65, 6.48, 48.13], [-4.31, 9.47, 47.26], [1.75, 4.34, 46.93], [-5.2, 11.23, 46.63], [-1.33, 5.72, 46.36], [0.41, 6.1, 46.25], [2.67, 6.65, 46.13], [0.39, 7.89, 45.76], [-1.74, 2.27, 45.62], [0.01, 2.64, 45.5], [1.71, 3.3, 45.28], [-5.26, 10.24, 45.04], [0.84, 5.06, 44.71], [-2.1, 2.12, 43.72], [1.8, 3.14, 43.38], [-5.17, 10.07, 43.15], [-1.28, 4.54, 42.92], [0.48, 4.91, 42.8], [2.73, 5.48, 42.66], [0.44, 6.7, 42.25], [2.7, 7.28, 42.11], [-2.12, 7.65, 41.99], [-0.42, 8.31, 41.77], [-5.2, 9.05, 41.53], [0.9, 3.87, 41.2], [2.34, 7.13, 40.21], [-0.33, 8.15, 39.87], [-5.11, 8.88, 39.64], [-1.22, 3.35, 39.41], [0.54, 3.72, 39.29], [2.79, 4.3, 39.15], [0.5, 5.52, 38.74], [2.76, 6.09, 38.6], [-2.06, 6.46, 38.48], [-0.36, 7.12, 38.26], [1.44, 7.86, 38.02], [0.96, 2.68, 37.69], [2.4, 5.94, 36.7], [-0.27, 6.96, 36.36], [1.52, 7.69, 36.13], [-3.35, 8.36, 35.9], [0.6, 2.53, 35.78], [-5.93, 9.28, 35.57], [0.55, 4.34, 35.25], [2.78, 4.91, 35.09], [-2.02, 5.27, 34.97], [-0.32, 5.94, 34.81], [1.49, 6.7, 34.5], [-1.22, 7.67, 34.13], [2.38, 4.8, 33.12], [-0.23, 5.74, 32.93], [1.57, 6.48, 32.65], [-1.13, 0.91, 32.24], [-1.57, 7.43, 32.24], [0.64, 7.98, 32.0], [0.66, 3.12, 31.92], [-5.91, 9.84, 31.59], [-1.99, 3.9, 31.68], [-0.34, 4.6, 31.55], [1.31, 5.41, 30.83], [-1.26, 6.21, 30.68], [-2.2, 4.61, 50.69], [-4.78, 5.65, 50.29], [-2.94, 6.2, 50.03], [-7.77, 6.93, 50.24], [-6.01, 7.17, 49.8], [-3.84, 7.88, 49.94], [-3.9, 2.85, 49.4], [-3.92, 9.72, 49.29], [-2.14, 10.07, 49.06], [-4.8, 4.35, 48.84], [-3.06, 5.27, 48.47], [-5.92, 6.48, 48.13], [-2.12, 3.27, 47.26], [-4.83, 4.34, 46.93], [-3.01, 5.04, 46.63], [-7.91, 5.72, 46.36], [-6.16, 6.1, 46.25], [-3.91, 6.65, 46.13], [-6.19, 7.89, 45.76], [-3.94, 8.46, 45.62], [-2.18, 8.84, 45.5], [-0.48, 9.5, 45.28], [-3.07, 4.04, 45.04], [-5.74, 5.06, 44.71], [-4.29, 8.32, 43.72], [-0.39, 9.34, 43.38], [-2.98, 3.87, 43.15], [-3.47, 10.74, 42.92], [-6.1, 4.91, 42.8], [-3.85, 5.48, 42.66], [-6.13, 6.7, 42.25], [-3.88, 7.28, 42.11], [0.07, 1.45, 41.99], [-7.0, 8.31, 41.77], [-3.01, 2.85, 41.53], [-1.3, 10.07, 41.2], [-4.24, 7.13, 40.21], [-6.91, 8.15, 39.87], [-2.92, 2.68, 39.64], [-3.41, 9.55, 39.41], [-1.66, 9.92, 39.29], [-3.79, 4.3, 39.15], [-6.07, 5.52, 38.74], [-3.82, 6.09, 38.6], [0.13, 0.26, 38.48], [-6.94, 7.12, 38.26], [-5.14, 7.86, 38.02], [-1.24, 8.88, 37.69], [-4.18, 5.94, 36.7], [-6.85, 6.96, 36.36], [-5.05, 7.69, 36.13], [-1.16, 2.16, 35.9], [-1.6, 8.73, 35.78], [-3.73, 3.08, 35.61], [-6.02, 4.34, 35.28], [-3.77, 4.89, 35.12], [-4.23, 11.46, 34.98], [-6.91, 5.93, 34.82], [-5.07, 6.68, 34.52], [0.95, 1.44, 34.16], [-4.18, 4.69, 33.19], [-6.79, 5.74, 32.96], [-5.01, 6.46, 32.69], [-3.34, 7.08, 32.31], [0.66, 1.24, 32.26], [-5.9, 8.0, 32.02], [-1.61, 9.27, 31.75], [-3.77, 3.63, 31.58], [-4.16, 10.2, 31.81], [-2.5, 10.89, 31.48], [-5.11, 5.41, 31.05], [-7.69, 6.25, 30.72]], "relaxed_positions_A": [[-4.38, 6.21, 7.0], [-2.19, 10.8, 7.15], [-4.38, 9.32, 6.91], [-2.19, 9.29, 9.18], [-4.38, 7.73, 9.21], [-2.19, 6.21, 9.19], [-4.38, 6.19, 11.39], [-2.19, 10.85, 11.38], [-4.38, 9.29, 11.39], [-2.19, 9.3, 13.57], [-4.38, 7.75, 13.57], [-2.19, 6.2, 13.57], [-4.38, 12.4, 15.77], [-2.19, 10.85, 15.77], [-4.38, 9.3, 15.77], [-2.19, 9.3, 17.96], [-4.38, 7.75, 17.96], [-2.19, 6.2, 17.96], [-4.38, 6.2, 20.15], [-2.19, 10.85, 20.15], [-4.38, 9.3, 20.15], [-2.19, 9.3, 22.34], [-4.38, 7.75, 22.34], [-2.19, 6.2, 22.34], [-4.37, 6.19, 24.54], [-6.57, 4.65, 24.5], [-4.4, 9.28, 24.52], [-2.21, 9.27, 26.63], [-4.41, 7.72, 26.7], [-2.2, 6.21, 26.81], [-4.47, 6.15, 29.08], [-2.22, 10.71, 28.61], [-4.32, 9.2, 28.91], [0.0, 0.01, 7.0], [2.19, 4.6, 7.15], [-0.0, 3.12, 6.91], [-6.57, 9.29, 9.18], [-0.0, 1.53, 9.21], [-6.57, 6.21, 9.19], [-4.38, 12.39, 11.39], [2.19, 4.65, 11.38], [-0.0, 3.09, 11.39], [-6.57, 9.3, 13.57], [0.0, 1.55, 13.57], [-6.57, 6.2, 13.57], [0.0, 6.2, 15.77], [2.19, 4.65, 15.77], [0.0, 3.1, 15.77], [-6.57, 9.3, 17.96], [0.0, 1.55, 17.96], [-6.57, 6.2, 17.96], [0.0, 0.0, 20.15], [2.19, 4.65, 20.15], [0.0, 3.1, 20.15], [-6.57, 9.3, 22.34], [0.0, 1.55, 22.34], [-6.57, 6.2, 22.34], [-4.38, 12.38, 24.52], [2.19, 4.65, 24.54], [0.01, 3.09, 24.51], [2.19, 3.12, 26.76], [0.01, 1.51, 26.65], [-6.56, 6.22, 26.71], [-4.36, 12.35, 28.91], [2.27, 4.4, 29.24], [-0.05, 3.02, 28.85], [0.0, 6.21, 7.0], [-2.19, 4.6, 7.15], [-4.38, 3.12, 6.91], [-2.19, 3.09, 9.18], [-0.0, 7.73, 9.21], [2.19, 6.21, 9.19], [-0.0, 6.19, 11.39], [-2.19, 4.65, 11.38], [-0.0, 9.29, 11.39], [-2.19, 3.1, 13.57], [0.0, 7.75, 13.57], [2.19, 6.2, 13.57], [-4.38, 6.2, 15.77], [-2.19, 4.65, 15.77], [0.0, 9.3, 15.77], [-2.19, 3.1, 17.96], [0.0, 7.75, 17.96], [2.19, 6.2, 17.96], [0.0, 6.2, 20.15], [-2.19, 4.65, 20.15], [0.0, 9.3, 20.15], [-2.19, 3.1, 22.34], [0.0, 7.75, 22.34], [2.19, 6.2, 22.34], [-0.01, 6.18, 24.54], [-2.19, 4.66, 24.52], [0.01, 9.29, 24.52], [-2.16, 3.11, 26.68], [0.03, 7.69, 26.69], [2.2, 6.2, 26.73], [0.11, 6.18, 29.05], [-2.22, 4.59, 28.82], [-4.39, 3.1, 28.79], [-4.41, 10.8, 50.67], [1.77, 5.64, 50.27], [3.62, 6.19, 50.01], [-1.22, 6.92, 50.22], [0.55, 7.16, 49.78], [-1.66, 1.67, 49.92], [-6.11, 9.04, 49.38], [-1.75, 3.52, 49.27], [0.03, 3.86, 49.04], [1.76, 4.34, 48.82], [3.49, 5.26, 48.45], [0.64, 6.47, 48.11], [-4.33, 9.46, 47.25], [1.73, 4.33, 46.92], [-5.22, 11.23, 46.62], [-1.35, 5.72, 46.34], [0.39, 6.1, 46.23], [2.65, 6.64, 46.11], [0.37, 7.89, 45.74], [-1.76, 2.26, 45.6], [-0.01, 2.63, 45.48], [1.69, 3.3, 45.26], [-5.27, 10.23, 45.02], [0.82, 5.05, 44.69], [-2.12, 2.11, 43.7], [1.78, 3.13, 43.36], [-5.19, 10.06, 43.13], [-1.3, 4.53, 42.9], [0.46, 4.9, 42.78], [2.71, 5.48, 42.64], [0.43, 6.7, 42.23], [2.68, 7.27, 42.09], [-2.14, 7.64, 41.97], [-0.44, 8.3, 41.75], [-5.22, 9.04, 41.51], [0.88, 3.86, 41.18], [2.32, 7.12, 40.19], [-0.35, 8.14, 39.85], [-5.13, 8.87, 39.62], [-1.24, 3.34, 39.39], [0.52, 3.72, 39.27], [2.77, 4.29, 39.13], [0.49, 5.51, 38.72], [2.74, 6.08, 38.58], [-2.08, 6.45, 38.46], [-0.38, 7.11, 38.24], [1.42, 7.85, 38.0], [0.94, 2.67, 37.67], [2.38, 5.93, 36.68], [-0.29, 6.95, 36.34], [1.51, 7.68, 36.11], [-3.37, 8.35, 35.88], [0.58, 2.53, 35.76], [-5.96, 9.28, 35.57], [0.53, 4.33, 35.25], [2.76, 4.89, 35.04], [-2.05, 5.26, 34.96], [-0.35, 5.95, 34.78], [1.48, 6.68, 34.5], [-1.23, 7.66, 34.14], [2.37, 4.81, 33.13], [-0.25, 5.74, 32.92], [1.56, 6.48, 32.62], [-1.13, 0.9, 32.26], [-1.57, 7.43, 32.21], [0.64, 8.01, 32.05], [0.63, 3.13, 31.95], [-5.95, 9.85, 31.53], [-2.02, 3.94, 31.6], [-0.36, 4.62, 31.53], [1.3, 5.41, 30.85], [-1.22, 6.28, 30.67], [-2.22, 4.61, 50.67], [-4.8, 5.64, 50.27], [-2.96, 6.19, 50.01], [-7.79, 6.92, 50.22], [-6.03, 7.16, 49.78], [-3.85, 7.87, 49.92], [-3.92, 2.84, 49.38], [-3.94, 9.72, 49.27], [-2.16, 10.06, 49.04], [-4.81, 4.34, 48.82], [-3.08, 5.26, 48.45], [-5.94, 6.47, 48.11], [-2.13, 3.26, 47.25], [-4.84, 4.33, 46.92], [-3.03, 5.03, 46.62], [-7.93, 5.72, 46.34], [-6.18, 6.1, 46.23], [-3.92, 6.64, 46.11], [-6.21, 7.89, 45.74], [-3.95, 8.46, 45.6], [-2.2, 8.83, 45.48], [-0.5, 9.49, 45.26], [-3.08, 4.03, 45.02], [-5.76, 5.05, 44.69], [-4.31, 8.31, 43.7], [-0.41, 9.33, 43.36], [-3.0, 3.86, 43.13], [-3.49, 10.73, 42.9], [-6.11, 4.9, 42.78], [-3.86, 5.48, 42.64], [-6.15, 6.7, 42.23], [-3.89, 7.27, 42.09], [0.05, 1.44, 41.97], [-7.01, 8.3, 41.75], [-3.02, 2.84, 41.51], [-1.31, 10.06, 41.18], [-4.25, 7.12, 40.19], [-6.92, 8.14, 39.85], [-2.94, 2.68, 39.62], [-3.43, 9.54, 39.39], [-1.67, 9.91, 39.27], [-3.8, 4.29, 39.13], [-6.09, 5.51, 38.72], [-3.83, 6.08, 38.58], [0.11, 0.25, 38.46], [-6.95, 7.11, 38.24], [-5.16, 7.85, 38.0], [-1.25, 8.87, 37.67], [-4.19, 5.93, 36.68], [-6.87, 6.95, 36.34], [-5.07, 7.68, 36.11], [-1.18, 2.15, 35.88], [-1.61, 8.72, 35.76], [-3.76, 3.08, 35.6], [-6.05, 4.33, 35.26], [-3.81, 4.88, 35.06], [-4.25, 11.45, 34.97], [-6.93, 5.93, 34.79], [-5.09, 6.67, 34.51], [0.94, 1.43, 34.16], [-4.2, 4.71, 33.16], [-6.81, 5.74, 32.94], [-5.03, 6.46, 32.64], [-3.34, 7.08, 32.32], [0.66, 1.25, 32.23], [-5.94, 8.0, 32.01], [-1.63, 9.28, 31.75], [-3.81, 3.63, 31.53], [-4.2, 10.22, 31.8], [-2.53, 10.88, 31.48], [-5.12, 5.41, 31.0], [-7.7, 6.24, 30.71]], "largest_force_eV_per_A": 0.013}, "run_times": ["structure search with the learned potential PET-MAD and D3 (243 atoms): 598 s on 16 vCPUs (AMD EPYC).", "r²SCAN+rVV10 potentials and edges of a bulk crystal in our DFT code (3 atoms): 5 s on 16 vCPUs (AMD EPYC).", "HSE06 band edges of a bulk crystal in our DFT code (3 atoms): 75 s on 16 vCPUs (AMD EPYC).", "r²SCAN+rVV10 potentials and edges of a bulk crystal in our DFT code (12 atoms): 6 s on 16 vCPUs (AMD EPYC).", "HSE06 band edges of a bulk crystal in our DFT code (12 atoms): 10 s on 16 vCPUs (AMD EPYC).", "r²SCAN+rVV10 relaxation of a slab in our DFT code, 3 runs (99 to 243 atoms): 812 to 14,579 s each on 16 vCPUs (AMD EPYC, Intel Xeon).", "r²SCAN+rVV10 single point of a slab in our DFT code (243 atoms): 3,208 s on 60 vCPUs (Intel Xeon).", "r²SCAN+rVV10 single point of a slab in our DFT code (99 atoms): 567 s on 16 vCPUs (AMD EPYC).", "r²SCAN+rVV10 relaxation of a slab in our DFT code (144 atoms): 190 s on 16 vCPUs (Intel Xeon).", "r²SCAN+rVV10 single point of a slab in our DFT code (144 atoms): 128 s on 16 vCPUs (Intel Xeon)."]}